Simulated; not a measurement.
{"material": "Cmcm FeAl₆(001) on Cmce LaOS(111)", "family": "metals on semiconductors and insulators", "design": {"substrate": "LaOS", "film": "FeAl6", "fit": 1}, "method": "One abrupt interface between two stoichiometric slabs in vacuum, at 0 K, with the film strained to the substrate. Indices are on the axes of each space group's standard setting. Each crystal was relaxed beforehand in r²SCAN+rVV10 in VASP. The learned potential PET-MAD ranked its faces and endings, and with D3 chose the arrangement, and but for magnetic metals and some other magnets set the film's thinning and inner displacements and each slab's far face, which DFT holds as they are. r²SCAN+rVV10 in our DFT code (PAW, 480 eV, dipole correction) relaxed up to 6 Å on each side of the interface, and the same atoms of each slab alone, for up to three pairs of endings. The values are those of the pair with the highest work of separation less the cost of its two cuts, which is the potential's less what the bare slabs gain in DFT. Band edges are those of the unstrained bulk crystals in HSE06, plus any spin–orbit shift from r²SCAN in VASP, lined up by the atoms' potentials in each slab's middle, and followed to the interface along any field there.", "check_against_measurements": {"summary": "The barriers were compared with published measurements on 249 pairs, whatever face was measured and with a pair's two barriers related by its measured gap, and were 0.45 eV off for electrons and 0.53 for holes (root mean square), with the largest misses on wide gaps. Their differences between two substrates under one metal beat predicting none, though for electrons only narrowly without the gaps of over 5 eV, but those between two metals on one substrate didn't: they were 0.44 eV off against 0.38, though 70% of those measured at 0.2 eV or more had the right sign. The works were compared with those of 62 pairs, mostly from liquid drops on ceramics or glass and then raised by 28% (the median by which the solid metals' calculated surface energies exceed their liquids' measured surface tensions), and were 0.76 J/m² too high on average, most of all on nitrides, SiC and diamond, and their differences were worse than predicting none (1.04 against 0.54 J/m²). The dipole is unchecked. Where two metals' barriers were calculated to differ by 0.65 eV or more, the measured difference was typically a third of that, so a ranking of metals is the calculation's, and may not hold in real contacts. The 25 electron barriers that were calculated at 0.6 eV or less, with 1.5 eV or more for holes, were 0.5 eV too low on average. About a fifth of the library was added after this comparison: most of its magnets, ordered alloys and semimetals, every crystal of over 24 atoms, and those with Pr, Nd or a noble gas. Eleven electron barriers with those metals, seven of them Cr's, were then 0.77 eV off, or 0.43 without Cr on BN, which was 2.2 eV too low. Three more were stopped unfinished.", "properties": {"electron barrier": {"bar": "missed, with an error in a change of substrate of 0.63 eV, against a bar of 0.40 and 1.31 for predicting no change", "least_change_taken_as_resolved": "0.65 eV"}, "hole barrier": {"bar": "missed, with an error in a change of substrate of 0.80 eV, against a bar of 0.40 and 1.71 for predicting no change", "least_change_taken_as_resolved": "0.8 eV"}}, "failed": {"a barrier's change between two metals on one substrate": "an error of 0.44 eV, against a bar of 0.40 and 0.38 for predicting no change", "work of separation": "an error in a change of 1.04 J/m², against a bar of 0.45 and 0.54 for predicting no change"}}, "known_limit": "Against measurements of liquid metals on crystals with a gap, this method's works of separation did worse than predicting no change. They are those of ideal, clean faces, and can be many times the measured ones, above all on diamond, SiC and nitrides. Our DFT code often warns that a k-mesh, which is shifted off Γ, lacks the crystal's symmetry. For 107 bulk crystals with that warning, the HSE06 gaps were within 0.1 eV of VASP's. Its effect on the slabs is untested.", "warnings": ["Nothing tests how far the two crystals would react in time, or whether this interface could be grown. Other faces, endings or oxygen contents can give very different values."], "caution": "Some of these results are doubtful; see the notes after them.", "substrate": {"formula": "LaOS", "space_group": "Cmce", "lattice_lengths_A": [13.189, 5.927, 5.923], "face": "(111)", "cells_in_the_ending": 1, "outer_planes_before_relaxing": "La₂, O₂S at 0.4 Å, S₂ at 1.4 Å, O₂S at 2.4 Å", "on_the_relaxed_bare_face": "each element's outermost atom lies at a depth of 0.0 Å for S, 0.6 Å for La and 0.8 Å for O", "hse06_gap_eV": 2.51, "r2scan_rvv10_gap_without_spin_orbit_coupling_eV": 1.82, "spin_orbit_coupling_included": true, "bare_ionisation_energy_eV": 3.67, "bare_electron_affinity_eV": 1.15}, "film": {"formula": "FeAl6", "space_group": "Cmcm", "lattice_lengths_A": [7.368, 6.39, 8.665], "face": "(001)", "cells_in_the_ending": 1, "outer_planes_before_relaxing": "Al, FeAl₂ at 1.3 Å, Al at 2.6 Å", "on_the_relaxed_bare_face": "each element's outermost atom lies at a depth of 0.0 Å for Al and 1.4 Å for Fe", "note": "The lattice lengths are the unstrained crystal's, and the bare levels the strained film's.", "bare_work_function_eV": 4.45}, "fit": "5 cells of FeAl₆(001) on 2 of LaOS(111), with [100] along [1-10], in 116.0 Å² and 225 atoms; the film is strained by +3.4% and −4.7% in the plane and +0.7% along its normal", "values": {"electron_barrier_eV": 0.79, "hole_barrier_eV": 1.72, "work_of_separation_J_per_m2": 1.88, "shortest_distance_across_A": 1.78, "interface_dipole_eV": 2.5}, "standard_errors": {}, "definitions": {"electron_barrier_eV": "The substrate's conduction edge less the Fermi level.", "hole_barrier_eV": "The Fermi level less the substrate's valence edge.", "work_of_separation_J_per_m2": "The energy to part the interface into two relaxed slabs, with the film still strained.", "shortest_distance_across_A": "The shortest distance between an atom of the substrate and one of the film.", "interface_dipole_eV": "How far joining raises the film's levels against the substrate's, from where a common vacuum level puts them."}, "search": ["the learned potential PET-MAD, with D3's dispersion, relaxed 48 placings of 3 pairs of endings, and has a work of separation of 2.15 J/m² for this one", "LaOS ends, before relaxing and in one cell of its face, in La₂, O₂S at 0.4 Å, S₂ at 1.4 Å, O₂S at 2.4 Å", "FeAl₆ ends, before relaxing and in one cell of its face, in Al, FeAl₂ at 1.3 Å, Al at 2.6 Å"], "other_endings": ["in the same DFT with FeAl₆ ending in Al, Al₂ at 0.9 Å, Al at 1.7 Å, which ranks 0.39 J/m² behind: electron barrier 1.41 eV, hole barrier 1.10 eV, dipole +1.57 eV and work of separation 1.57 J/m², with a bare work function of 4.14 eV for FeAl₆ and Al–O nearest across (its joined cell's furthest atom, of S, moved 2.33 Å; less sure, for a rearranged joined cell and the start of a reaction or of mixing)", "in the same DFT with FeAl₆ ending in Al₂, Al at 0.9 Å, FeAl₂ at 2.2 Å, which ranks 0.97 J/m² behind: electron barrier 2.45 eV, hole barrier 0.06 eV, dipole +1.03 eV and work of separation 0.92 J/m², with a bare work function of 4.64 eV for FeAl₆ and Al–S nearest across (its joined cell's furthest atom, of S, moved 2.07 Å; less sure, for charge in r²SCAN's own bands, a rearranged joined cell and the start of a reaction or of mixing)"], "bonding": "shortest distance across 1.78 Å (Al–O, the film's atom first); contacts within 1.17 times their covalent radii and 0.7 Å of both atoms' shortest: Al–O 3.4 per nm² at 1.78–1.87 Å, Fe–S 1.7 per nm² at 2.34–2.36 Å, Al–S 4.3 per nm² at 2.41–2.59 Å, Fe–La 2.6 per nm² at 2.84–3.78 Å, Al–La 7.8 per nm² at 3.21–3.80 Å", "structure": {"cell_A": [[7.23, 0.0, 0.0], [2.37, 16.038, 0.0], [0.0, 0.0, 46.08]], "symbols": "La La O S O S S O S O La La La La O S O S S O S O La La La La O S O S S O S O La La La La O S O S S O S O La La La La O S O S S O S O La La La La O S O S S O S O La La La La O S O S S O S O La La La La O S O S S O S O La La La La O S O S S O S O La La La La O S O S S O S O La La Al Al Al Fe Al Al Al Al Al Al Fe Al Al Al Al Al Al Fe Al Al Al Al Al Al Fe Al Al Al Al Al Al Fe Al Al Al Al Al Al Fe Al Al Al Al Al Al Fe Al Al Al Al Al Al Fe Al Al Al Al Al Al Fe Al Al Al Al Al Al Fe Al Al Al Al Al Al Fe Al Al Al Al Al Al Fe Al Al Al Al Al Al Fe Al Al Al Al Al Al Fe Al Al Al Al Al Al Fe Al Al Al", "substrate_atoms": 120, "positions_from_the_learned_potential_A": [[4.3, 5.78, 7.39], [5.53, 1.61, 7.4], [2.69, 7.4, 7.62], [1.04, 0.34, 6.81], [4.1, 3.44, 7.57], [7.55, 3.4, 8.55], [6.94, 5.41, 8.56], [3.56, 5.48, 9.52], [1.12, 0.36, 8.91], [4.75, 1.43, 9.56], [3.12, 3.15, 9.73], [1.87, 7.13, 9.81], [6.47, 1.98, 11.13], [5.27, 5.97, 11.14], [4.77, 3.67, 11.43], [0.86, 4.64, 11.44], [3.6, 7.65, 11.48], [7.47, 7.75, 12.44], [2.07, 1.73, 12.44], [5.97, 1.84, 13.42], [1.46, 4.83, 13.44], [4.78, 5.81, 13.46], [3.09, 7.51, 13.8], [4.31, 3.5, 13.8], [6.45, 6.34, 15.08], [0.44, 2.33, 15.08], [7.19, 0.02, 15.42], [3.28, 1.0, 15.44], [6.0, 3.99, 15.46], [2.67, 4.1, 16.43], [2.07, 6.1, 16.44], [5.97, 6.22, 17.41], [3.89, 1.19, 17.43], [7.21, 2.17, 17.46], [5.52, 3.87, 17.79], [4.31, 7.88, 17.79], [1.65, 2.69, 19.07], [7.67, 6.7, 19.07], [7.19, 4.39, 19.41], [3.28, 5.38, 19.43], [1.2, 0.34, 19.45], [5.1, 0.46, 20.43], [4.5, 2.46, 20.43], [1.11, 2.52, 21.46], [3.9, 5.57, 21.47], [7.2, 6.52, 21.46], [0.66, 0.17, 21.78], [6.75, 4.25, 21.8], [1.64, 7.24, 22.93], [2.91, 2.96, 22.92], [2.28, 0.66, 23.5], [5.42, 1.72, 23.98], [1.33, 4.8, 23.4], [5.55, 5.02, 24.99], [4.27, 6.63, 24.49], [8.26, 7.4, 25.32], [7.03, 2.77, 26.71], [2.89, 2.96, 25.4], [1.48, 4.93, 25.68], [2.01, 0.49, 25.85], [9.1, 13.8, 7.39], [3.1, 9.63, 7.4], [7.5, 15.42, 7.62], [5.84, 8.36, 6.81], [8.9, 11.46, 7.57], [5.12, 11.42, 8.55], [4.52, 13.43, 8.56], [8.36, 13.5, 9.52], [5.92, 8.38, 8.91], [2.32, 9.45, 9.56], [7.92, 11.17, 9.73], [6.67, 15.15, 9.81], [4.04, 10.0, 11.13], [2.84, 13.99, 11.14], [2.34, 11.69, 11.43], [5.66, 12.66, 11.44], [8.4, 15.67, 11.48], [5.04, 15.77, 12.44], [6.87, 9.75, 12.44], [3.54, 9.86, 13.42], [6.26, 12.85, 13.44], [2.35, 13.83, 13.46], [7.89, 15.53, 13.8], [1.88, 11.52, 13.8], [4.02, 14.36, 15.08], [5.24, 10.35, 15.08], [4.76, 8.04, 15.42], [8.08, 9.02, 15.44], [3.57, 12.01, 15.46], [7.47, 12.12, 16.43], [6.87, 14.12, 16.44], [3.54, 14.24, 17.41], [1.46, 9.2, 17.43], [4.78, 10.19, 17.46], [3.09, 11.89, 17.79], [9.11, 15.9, 17.79], [6.45, 10.71, 19.07], [5.24, 14.72, 19.07], [4.76, 12.41, 19.41], [8.08, 13.39, 19.43], [6.0, 8.36, 19.45], [2.67, 8.48, 20.43], [2.07, 10.48, 20.43], [6.01, 10.64, 21.34], [8.68, 13.59, 21.47], [4.76, 14.57, 21.5], [5.42, 8.25, 21.69], [4.28, 12.2, 21.75], [6.45, 15.08, 23.07], [7.69, 11.09, 22.89], [7.11, 8.81, 23.24], [3.77, 9.84, 23.6], [5.99, 12.71, 23.46], [2.6, 12.79, 24.53], [9.2, 14.82, 24.77], [6.08, 14.71, 25.51], [3.22, 9.78, 26.67], [7.29, 10.87, 25.31], [5.35, 12.37, 25.67], [6.09, 8.67, 25.37], [3.88, 8.92, 39.19], [6.35, 9.49, 39.27], [1.4, 8.37, 38.59], [1.54, 6.36, 37.01], [7.12, 10.65, 36.9], [2.54, 10.63, 37.26], [1.36, 8.41, 35.86], [6.15, 9.26, 34.89], [3.62, 9.37, 34.86], [8.43, 10.22, 34.03], [8.28, 12.21, 32.71], [2.69, 7.94, 32.71], [7.3, 7.93, 32.7], [8.45, 10.24, 31.39], [3.62, 9.3, 30.57], [6.13, 9.4, 30.56], [1.36, 8.4, 29.61], [1.52, 6.32, 28.54], [6.88, 10.56, 28.31], [2.28, 10.72, 28.63], [1.7, 7.95, 26.86], [7.75, 5.71, 39.19], [2.98, 6.28, 39.27], [5.27, 5.16, 38.59], [5.4, 3.15, 37.01], [3.76, 7.44, 36.9], [6.4, 7.43, 37.26], [5.23, 5.21, 35.86], [2.78, 6.05, 34.89], [7.48, 6.17, 34.86], [5.06, 7.01, 34.03], [4.92, 9.0, 32.71], [6.56, 4.73, 32.71], [3.93, 4.72, 32.7], [5.06, 7.08, 31.35], [7.48, 6.15, 30.62], [2.78, 6.09, 30.62], [5.26, 4.93, 30.02], [5.35, 3.13, 28.34], [3.78, 7.23, 28.48], [6.38, 7.55, 28.46], [5.41, 5.31, 27.35], [3.39, 15.33, 39.19], [5.85, 15.9, 39.27], [8.14, 14.79, 38.59], [8.27, 12.78, 37.01], [4.25, 1.03, 36.9], [6.9, 1.01, 37.26], [8.1, 14.83, 35.86], [5.65, 15.67, 34.89], [3.12, 15.79, 34.86], [5.56, 0.6, 34.03], [5.41, 2.59, 32.71], [2.2, 14.35, 32.71], [6.8, 14.34, 32.7], [5.56, 0.46, 31.46], [3.07, 15.68, 30.51], [5.6, 15.85, 30.53], [7.97, 14.83, 29.47], [8.04, 12.77, 28.27], [4.19, 0.96, 28.22], [6.86, 0.85, 28.2], [7.54, 14.68, 26.66], [4.38, 2.5, 39.19], [6.85, 3.07, 39.27], [1.9, 1.96, 38.59], [4.41, 15.99, 37.01], [7.62, 4.23, 36.9], [3.04, 4.22, 37.26], [1.86, 2.0, 35.86], [6.65, 2.84, 34.89], [4.12, 2.96, 34.86], [1.7, 3.8, 34.03], [1.55, 5.8, 32.71], [3.19, 1.52, 32.71], [0.56, 1.51, 32.7], [1.68, 3.74, 31.35], [4.1, 2.65, 30.51], [6.66, 2.64, 30.49], [1.84, 1.99, 29.34], [4.29, 15.91, 28.43], [7.61, 4.22, 28.65], [3.08, 4.32, 28.56], [4.6, 2.78, 25.96], [7.25, 12.12, 39.19], [2.48, 12.69, 39.27], [4.77, 11.58, 38.59], [4.91, 9.57, 37.01], [3.26, 13.86, 36.9], [5.91, 13.84, 37.26], [4.73, 11.62, 35.86], [2.29, 12.47, 34.89], [6.99, 12.58, 34.86], [4.57, 13.43, 34.03], [4.42, 15.42, 32.71], [6.06, 11.14, 32.71], [3.43, 11.14, 32.7], [4.59, 13.43, 31.34], [6.95, 12.41, 30.51], [2.23, 12.67, 30.51], [4.62, 11.64, 29.41], [4.72, 9.51, 28.44], [2.97, 13.9, 28.17], [5.66, 13.9, 28.6], [8.56, 11.7, 26.27]], "relaxed_positions_A": [[4.3, 5.78, 7.39], [5.53, 1.61, 7.4], [2.69, 7.4, 7.62], [1.04, 0.34, 6.81], [4.1, 3.44, 7.57], [7.55, 3.4, 8.55], [6.94, 5.41, 8.56], [3.56, 5.48, 9.52], [1.12, 0.36, 8.91], [4.75, 1.43, 9.56], [3.12, 3.15, 9.73], [1.87, 7.13, 9.81], [6.47, 1.98, 11.13], [5.27, 5.97, 11.14], [4.77, 3.67, 11.43], [0.86, 4.64, 11.44], [3.6, 7.65, 11.48], [7.47, 7.75, 12.44], [2.07, 1.73, 12.44], [5.97, 1.84, 13.42], [1.46, 4.83, 13.44], [4.78, 5.81, 13.46], [3.09, 7.51, 13.8], [4.31, 3.5, 13.8], [6.45, 6.34, 15.08], [0.44, 2.33, 15.08], [7.19, 0.02, 15.42], [3.28, 1.0, 15.44], [6.0, 3.99, 15.46], [2.67, 4.1, 16.43], [2.07, 6.1, 16.44], [5.97, 6.22, 17.41], [3.89, 1.19, 17.43], [7.21, 2.17, 17.46], [5.52, 3.87, 17.79], [4.31, 7.88, 17.79], [1.65, 2.69, 19.07], [7.67, 6.7, 19.07], [7.19, 4.39, 19.41], [3.28, 5.38, 19.43], [1.2, 0.34, 19.45], [5.1, 0.46, 20.43], [4.5, 2.46, 20.43], [1.16, 2.54, 21.44], [3.9, 5.58, 21.44], [7.25, 6.54, 21.45], [0.7, 0.2, 21.82], [6.8, 4.26, 21.82], [1.68, 7.25, 23.0], [2.97, 2.99, 22.99], [2.32, 0.67, 23.47], [5.5, 1.66, 24.0], [1.36, 4.81, 23.43], [5.24, 4.69, 24.39], [4.32, 6.59, 24.39], [8.29, 7.38, 25.37], [6.99, 2.71, 26.77], [2.84, 2.89, 25.44], [1.28, 4.89, 25.72], [1.95, 0.59, 25.87], [9.1, 13.8, 7.39], [3.1, 9.63, 7.4], [7.5, 15.42, 7.62], [5.84, 8.36, 6.81], [8.9, 11.46, 7.57], [5.12, 11.42, 8.55], [4.52, 13.43, 8.56], [8.36, 13.5, 9.52], [5.92, 8.38, 8.91], [2.32, 9.45, 9.56], [7.92, 11.17, 9.73], [6.67, 15.15, 9.81], [4.04, 10.0, 11.13], [2.84, 13.99, 11.14], [2.34, 11.69, 11.43], [5.66, 12.66, 11.44], [8.4, 15.67, 11.48], [5.04, 15.77, 12.44], [6.87, 9.75, 12.44], [3.54, 9.86, 13.42], [6.26, 12.85, 13.44], [2.35, 13.83, 13.46], [7.89, 15.53, 13.8], [1.88, 11.52, 13.8], [4.02, 14.36, 15.08], [5.24, 10.35, 15.08], [4.76, 8.04, 15.42], [8.08, 9.02, 15.44], [3.57, 12.01, 15.46], [7.47, 12.12, 16.43], [6.87, 14.12, 16.44], [3.54, 14.24, 17.41], [1.46, 9.2, 17.43], [4.78, 10.19, 17.46], [3.09, 11.89, 17.79], [9.11, 15.9, 17.79], [6.45, 10.71, 19.07], [5.24, 14.72, 19.07], [4.76, 12.41, 19.41], [8.08, 13.39, 19.43], [6.0, 8.36, 19.45], [2.67, 8.48, 20.43], [2.07, 10.48, 20.43], [6.02, 10.64, 21.35], [8.66, 13.58, 21.46], [4.76, 14.56, 21.49], [5.45, 8.25, 21.73], [4.3, 12.19, 21.8], [6.43, 15.07, 23.15], [7.67, 11.07, 22.98], [7.11, 8.81, 23.31], [3.68, 9.78, 23.54], [5.94, 12.68, 23.51], [2.58, 12.8, 24.56], [9.16, 14.85, 24.73], [6.06, 14.7, 25.54], [3.31, 9.74, 26.71], [7.29, 10.9, 25.38], [5.33, 12.39, 25.79], [6.09, 8.64, 25.47], [3.88, 8.97, 39.35], [6.34, 9.54, 39.43], [1.39, 8.43, 38.74], [1.53, 6.42, 37.17], [7.11, 10.7, 37.06], [2.53, 10.69, 37.41], [1.35, 8.47, 36.02], [6.14, 9.31, 35.05], [3.61, 9.43, 35.02], [8.42, 10.27, 34.19], [8.27, 12.27, 32.87], [2.68, 7.99, 32.87], [7.29, 7.98, 32.86], [8.45, 10.26, 31.55], [3.62, 9.34, 30.71], [6.15, 9.4, 30.67], [1.39, 8.48, 29.67], [1.57, 6.35, 28.66], [6.89, 10.63, 28.44], [2.35, 10.77, 28.67], [1.79, 7.89, 26.92], [7.74, 5.76, 39.35], [2.97, 6.33, 39.43], [5.26, 5.22, 38.74], [5.39, 3.21, 37.17], [3.75, 7.5, 37.06], [6.39, 7.48, 37.41], [5.22, 5.26, 36.02], [2.77, 6.1, 35.05], [7.48, 6.22, 35.02], [5.05, 7.07, 34.19], [4.91, 9.06, 32.87], [6.55, 4.78, 32.87], [3.92, 4.77, 32.86], [5.06, 7.08, 31.55], [7.49, 6.2, 30.75], [2.79, 6.11, 30.75], [5.26, 5.1, 29.96], [5.35, 3.18, 28.41], [3.82, 7.29, 28.68], [6.43, 7.54, 28.54], [5.39, 5.41, 27.31], [3.38, 15.39, 39.35], [5.84, 15.96, 39.43], [8.13, 14.84, 38.74], [8.26, 12.83, 37.17], [4.24, 1.08, 37.06], [6.89, 1.06, 37.41], [8.09, 14.88, 36.02], [5.64, 15.73, 35.05], [3.11, 15.84, 35.02], [5.55, 0.65, 34.19], [5.4, 2.64, 32.87], [2.19, 14.4, 32.87], [6.79, 14.4, 32.86], [5.56, 0.55, 31.58], [3.08, 15.72, 30.68], [5.61, 15.88, 30.68], [7.98, 14.85, 29.65], [8.06, 12.82, 28.37], [4.17, 0.98, 28.31], [6.86, 0.89, 28.35], [7.46, 14.75, 26.77], [4.37, 2.56, 39.35], [6.84, 3.12, 39.43], [1.89, 2.01, 38.74], [4.4, 16.04, 37.17], [7.61, 4.29, 37.06], [3.03, 4.27, 37.41], [1.85, 2.05, 36.02], [6.64, 2.9, 35.05], [4.11, 3.01, 35.02], [1.69, 3.86, 34.19], [1.54, 5.85, 32.87], [3.18, 1.57, 32.87], [0.55, 1.57, 32.86], [1.68, 3.78, 31.52], [4.09, 2.8, 30.65], [6.66, 2.78, 30.64], [1.85, 2.05, 29.45], [4.31, 15.94, 28.63], [7.59, 4.29, 28.73], [3.06, 4.36, 28.61], [4.56, 2.85, 26.03], [7.24, 12.18, 39.35], [2.47, 12.75, 39.43], [4.76, 11.63, 38.74], [4.9, 9.62, 37.17], [3.25, 13.91, 37.06], [5.9, 13.89, 37.41], [4.72, 11.68, 36.02], [2.28, 12.52, 35.05], [6.98, 12.64, 35.02], [4.56, 13.48, 34.19], [4.41, 15.47, 32.87], [6.05, 11.2, 32.87], [3.42, 11.19, 32.86], [4.59, 13.48, 31.49], [6.96, 12.45, 30.65], [2.25, 12.69, 30.65], [4.64, 11.68, 29.57], [4.74, 9.55, 28.55], [2.97, 14.0, 28.28], [5.66, 13.94, 28.74], [8.52, 11.78, 26.35]], "largest_force_eV_per_A": 0.057}, "notes_on_the_results": {"warnings": ["The joined cell has rearranged, moving an atom of S in LaOS by 1.7 Å and an atom of Al in FeAl₆ by 3.4 Å, and another search could end elsewhere.", "The crystals have begun to react or mix, and the values include that. These atoms have lost at least half of their shortest bonds to their own crystal, and are bonded to the other: 1 S of LaOS (from S to Al) and 2 S of LaOS (from S to Fe)."]}, "run_times": ["structure search with the learned potential PET-MAD and D3 (225 atoms): 752 s on 16 vCPUs (AMD EPYC).", "r²SCAN+rVV10 potentials and edges of a bulk crystal in our DFT code (12 atoms): 8 s on 16 vCPUs (AMD EPYC).", "HSE06 band edges of a bulk crystal in our DFT code (12 atoms): 12 s on 16 vCPUs (AMD EPYC).", "r²SCAN+rVV10 relaxation of a slab in our DFT code, 7 runs (105 to 225 atoms): 62 to 1,657 s each on 16 vCPUs (Intel Xeon).", "r²SCAN+rVV10 single point of a slab in our DFT code, 6 runs (105 to 225 atoms): 80 to 889 s each on 16 vCPUs (Intel Xeon).", "r²SCAN+rVV10 single point of a slab in our DFT code (225 atoms): 395 s on 60 vCPUs (AMD EPYC)."]}